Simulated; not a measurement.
{"formula": "Zr4C3Sb", "space_group": "P6_3/mmc", "property": "orbital make-up of the electronic states", "method": {"name": "r²SCAN, with Löwdin's projections of the states", "program": "our DFT code", "known_error": "In our tests on 61 crystals, our DFT code and VASP agreed within 0.05 eV on a centre and 1 point on a share nine times in ten, but another choice of orbitals often changes a share by 10 to 60% of itself, and typically moves a centre by 0.1 eV, or by 0.3 for an early metal's d and 0.7 for a metal's p."}, "notes": ["Our DFT code projects the states on free atoms' orbitals, made orthogonal by Löwdin's method, and our own script averages over energy, so counts and shares are approximate.", "A shell's centre is the mean energy of the middle 80% of its filled states, over all its element's atoms, and its marks are the means around their 10% and 90% points. Its count includes its share of the bonds, so a formally empty shell has one too.", "Energies are from the Fermi level, and states are counted down to −17 eV. A shell may have gaps between its marks, so its centre is a mean and needn't be a level. Weight in a distant band can pull a mark far out, and the centre too.", "Densities of states are of both spins, and are converged to about 5%, except beside narrow peaks and in dips. Those at the Fermi level are averaged over about 0.1 eV, so beside a steep edge they take in its tail.", "The rest of the states lies in shells that aren't named, such as most elements' outer s, or in no orbital, as between the atoms. Most metals' empty p shells aren't projected on, so their neighbours' counts and shares take in part of that weight.", "These states are calculated without spin–orbit coupling, which would split Sb 5p."], "structure": {"cell": {"a": 3.388, "c": 24.919}, "sites": [["Zr", "4e", 0, 0, 0.157], ["Zr", "4f", "1/3", "2/3", 0.0524], ["C", "2a", 0, 0, 0], ["C", "4f", "1/3", "2/3", 0.6105], ["Sb", "2c", "1/3", "2/3", 0.25]], "relaxed_in": "r²SCAN", "starting_structure": "a guess, made by putting other elements into a known structure and scaling its cell"}, "values": {"filled_shells": {"Zr 4d": {"electrons_per_atom": 2.9, "centre_eV": null, "lower_mark_eV": null, "upper_mark_eV": -1.0}, "C 2p": {"electrons_per_atom": 3.3, "centre_eV": -3.19, "lower_mark_eV": -4.7, "upper_mark_eV": -2.1}, "Sb 5s": {"electrons_per_atom": 1.6, "centre_eV": -10.12, "lower_mark_eV": -11.9, "upper_mark_eV": -6.2}, "Sb 5p": {"electrons_per_atom": 3.5, "centre_eV": -3.68, "lower_mark_eV": null, "upper_mark_eV": -1.2}}, "states_at_the_fermi_level_per_eV_per_atom": 0.24, "mean_states_per_eV_per_atom_in_ranges_from_the_fermi_level": {"−1.5 to 0 eV": 0.2, "−0.3 to 0 eV": 0.31, "0 to 0.3 eV": 0.31, "0 to 1.5 eV": 0.41}, "shares_at_the_fermi_level_percent": {"Zr 4d": 60, "Sb 5p": 25, "C 2p": 11, "Sb 5s": 1, "the rest": 4}, "states_at_the_fermi_level_per_eV_per_atom_of_its_element": {"Zr 4d": 0.28, "C 2p": 0.071, "Sb 5s": 0.015, "Sb 5p": 0.47}}, "ground_state": {"method": "r²SCAN", "program": "our DFT code", "energy_above_hull_meV_per_atom": 1, "magnetic_order": "none"}, "notes_on_the_results": {"notes": ["Part of Zr 4d lies far down, among the s bands, which pull its lower mark down to −8.9 eV, and can pull its centre too, which comes out at −3.39 eV, so neither is given as a value.", "Part of Sb 5p lies far down, among the s bands, which pull its lower mark down to −6.5 eV, so that isn't given as a value.", "Within 1.5 eV of the Fermi level the density of states, per eV and atom and averaged over about 0.1 eV, is highest (0.56) at the upper end of that range. Within 1.5 eV of the Fermi level it is lowest (0.098) at −1.00 eV."]}, "run_times": {"this_property": ["Our DFT code, r²SCAN single point with density of states (16 atoms, 432 k-points, 1,452-point k-mesh for the density of states): 24 s on 16 vCPUs (AMD EPYC)."]}}